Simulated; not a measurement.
{"material": "I4₁/a SrWO₄(112) on P-1 HfZrO₄(001) [baddeleyite (001)]", "family": "junctions of semiconductors and insulators", "design": {"substrate": "HfZrO4", "film": "SrWO4", "fit": 1}, "method": "One abrupt interface between two stoichiometric slabs in vacuum, at 0 K, with the film strained to the substrate. Indices are on the axes of each space group's standard setting. Each crystal was relaxed beforehand in r²SCAN+rVV10 in VASP. The learned potential PET-MAD ranked its faces and endings, and with D3 chose the arrangement, and but for magnetic metals and some other magnets set the film's thinning and inner displacements and each slab's far face, which DFT holds as they are. r²SCAN+rVV10 in our DFT code (PAW, 480 eV, dipole correction) relaxed up to 6 Å on each side of the interface, and the same atoms of each slab alone, for up to three pairs of endings. The values are those of the pair with the highest work of separation less the cost of its two cuts, which is the potential's less what the bare slabs gain in DFT. Band edges are those of the unstrained bulk crystals in HSE06, plus any spin–orbit shift from r²SCAN in VASP, lined up by the atoms' potentials in each slab's middle, and followed to the interface along any field there.", "check_against_measurements": {"summary": "The valence offsets were compared with published measurements on 103 pairs, whatever face was measured, and the conduction offsets on 40, many of them derived from measured gaps. They were 0.91 and 0.93 eV off (root mean square). Half of the valence offsets were within 0.38 eV, but 19 missed by over 1 eV, and the worst by 3.9 eV. Sorted afterwards, those with a face that is said to be made neutral by a partly filled plane, or with a warning of a field, did no better than predicting no change, and those with a gap of over 6 eV were about 1.2 eV off. The work and the dipole are unchecked. About a fifth of the library was added after this comparison: most of its magnets, ordered alloys and semimetals, every crystal of over 24 atoms, and those with Pr, Nd or a noble gas.", "properties": {"valence offset": {"bar": "missed, with a mean error in a change of 0.92 eV, against a bar of 0.35 and 1.76 for predicting no change", "least_change_taken_as_resolved": "0.95 eV"}, "conduction offset": {"bar": "missed, with a mean error in a change of 0.70 eV, against a bar of 0.35 and 1.42 for predicting no change", "least_change_taken_as_resolved": "0.95 eV"}}}, "known_limit": "Our DFT code often warns that a k-mesh, which is shifted off Γ, lacks the crystal's symmetry. For 107 bulk crystals with that warning, the HSE06 gaps were within 0.1 eV of VASP's. Its effect on the slabs is untested.", "warnings": ["HfZrO₄ is a small ordered cell, which stands for a crystal whose mixed atoms are usually disordered. Its gap and band edges may differ from a random one's by a few tenths of an eV.", "Nothing tests how far the two crystals would react in time, or whether this interface could be grown. Other faces, endings or oxygen contents can give very different values."], "caution": "Some of these results are doubtful; see the notes after them.", "substrate": {"formula": "HfZrO4", "space_group": "P-1", "lattice_lengths_A": [5.118, 5.194, 5.295], "face": "(001)", "cells_in_the_ending": 1, "outer_planes_before_relaxing": "O, ZrO at 0.8 Å, HfO at 1.6 Å, O₂ at 2.5 Å (the cut goes through a plane of O₂, and leaves it partly filled, with O)", "on_the_relaxed_bare_face": "each element's outermost atom lies at a depth of 0.0 Å for O, 0.9 Å for Zr and 1.2 Å for Hf", "hse06_gap_eV": 5.37, "r2scan_rvv10_gap_without_spin_orbit_coupling_eV": 4.29, "spin_orbit_coupling_included": true, "bare_ionisation_energy_eV": 8.3, "bare_electron_affinity_eV": 2.93}, "film": {"formula": "SrWO4", "space_group": "I4_1/a", "lattice_lengths_A": [5.406, 5.406, 11.843], "face": "(112)", "cells_in_the_ending": 1, "outer_planes_before_relaxing": "O, O₂ at 1.0 Å, Sr₂W₂O at 1.7 Å, O at 2.0 Å (the cut goes through a plane of O₂, and leaves it partly filled, with O)", "on_the_relaxed_bare_face": "each element's outermost atom lies at a depth of 0.0 Å for O, 1.6 Å for W and 1.8 Å for Sr", "note": "The lattice lengths are the unstrained crystal's, and the bare levels the strained film's.", "hse06_gap_eV": 5.95, "r2scan_rvv10_gap_without_spin_orbit_coupling_eV": 4.91, "spin_orbit_coupling_included": true, "bare_ionisation_energy_eV": 8.46, "bare_electron_affinity_eV": 2.51}, "fit": "1 cell of SrWO₄(112) on 2 of HfZrO₄(001), with [11-1] along [1-10], in 53.2 Å² and 168 atoms; the film is strained by +3.4% and −4.6% in the plane and +0.9% along its normal", "values": {"valence_offset_eV": -0.37, "conduction_offset_eV": 0.21, "work_of_separation_J_per_m2": 1.56, "shortest_distance_across_A": 2.02, "interface_dipole_eV": -0.22, "alignment": "straddling (type I), with the lower conduction edge in HfZrO₄ and the higher valence edge in HfZrO₄"}, "standard_errors": {}, "definitions": {"valence_offset_eV": "The film's valence edge less the substrate's.", "conduction_offset_eV": "The film's conduction edge less the substrate's.", "work_of_separation_J_per_m2": "The energy to part the interface into two relaxed slabs, with the film still strained.", "shortest_distance_across_A": "The shortest distance between an atom of the substrate and one of the film.", "interface_dipole_eV": "How far joining raises the film's levels against the substrate's, from where a common vacuum level puts them."}, "search": ["the learned potential PET-MAD, with D3's dispersion, relaxed 32 placings of 2 pairs of endings, and has a work of separation of 1.53 J/m² for this one", "HfZrO₄ ends, before relaxing and in one cell of its face, in O, ZrO at 0.8 Å, HfO at 1.6 Å, O₂ at 2.5 Å (the cut goes through a plane of O₂, and leaves it partly filled, with O)", "SrWO₄ ends, before relaxing and in one cell of its face, in O, O₂ at 1.0 Å, Sr₂W₂O at 1.7 Å, O at 2.0 Å (the cut goes through a plane of O₂, and leaves it partly filled, with O)", "HfZrO₄'s indices are on its ordered cell's axes, and its (001) is the (001) face of its parent baddeleyite"], "other_endings": ["in the same DFT with HfZrO₄ ending in O, HfO at 0.8 Å, ZrO at 1.5 Å, O₂ at 2.5 Å (the cut goes through a plane of O₂, and leaves it partly filled, with O), which ranks 0.11 J/m² behind: valence offset −0.66 eV, conduction offset −0.08 eV, dipole −0.56 eV and work of separation 1.50 J/m², with a bare ionisation energy of 8.36 eV for HfZrO₄ and O–Hf nearest across (its joined cell's furthest atom, of O, moved 1.50 Å; less sure, for a rearranged joined cell)"], "bonding": "shortest distance across 2.02 Å (W–O, the film's atom first); contacts within 1.17 times their covalent radii and 0.7 Å of both atoms' shortest: W–O 3.8 per nm² at 2.02–2.06 Å, O–Hf 3.8 per nm² at 2.13–2.56 Å, O–Zr 5.6 per nm² at 2.17–2.35 Å, Sr–O 3.8 per nm² at 2.33–2.49 Å", "structure": {"cell_A": [[-5.106, 5.194, 0.0], [-5.131, -5.194, 0.0], [0.0, 0.0, 53.76]], "symbols": "O O Zr Hf O O O O Hf Zr O O O O Zr Hf O O O O Hf Zr O O O O Zr Hf O O O O Hf Zr O O O O Zr Hf O O O O Hf Zr O O O O Zr Hf O O O O Hf Zr O O O O Zr Hf O O O O Hf Zr O O O O Zr Hf O O O O Hf Zr O O O O Zr Hf O O O O Hf Zr O O O O O O Sr Sr W W O O O O O O O O Sr Sr W W O O O O O O O O Sr Sr W W O O O O O O O O Sr Sr W W O O O O O O O O Sr Sr W W O O O O O O O O Sr Sr W W O O O O", "substrate_atoms": 96, "positions_from_the_learned_potential_A": [[-7.44, -1.47, 6.79], [-5.14, -4.12, 7.13], [-8.68, -0.18, 7.68], [-6.31, -2.71, 7.96], [-4.76, 3.68, 8.45], [-2.76, 1.36, 8.85], [-7.5, -1.19, 9.36], [-5.56, -3.47, 9.89], [-3.85, 2.86, 10.27], [-1.61, 0.26, 10.65], [-5.05, 4.31, 11.01], [-3.2, 1.36, 11.61], [-7.86, -1.33, 11.92], [-0.9, 0.89, 12.61], [-9.41, -0.19, 12.88], [-7.2, -2.78, 13.31], [-5.47, -1.71, 13.59], [-3.63, 1.3, 14.29], [-8.27, -1.25, 14.5], [-6.44, -3.44, 15.21], [-4.7, 2.83, 15.49], [-2.49, 0.24, 15.91], [-5.88, -0.85, 16.19], [-4.07, 1.37, 16.9], [-8.69, -1.33, 17.12], [-1.76, 0.88, 17.83], [-5.15, -0.21, 18.1], [-2.93, 2.4, 18.53], [-6.34, -1.72, 18.81], [-4.5, 1.28, 19.51], [-4.0, 3.93, 19.73], [-2.18, 1.75, 20.43], [-5.58, -2.38, 20.71], [-3.36, 0.23, 21.14], [-6.75, -0.86, 21.41], [-4.91, 1.36, 22.09], [-4.44, 3.87, 22.4], [-2.59, 0.94, 23.04], [-6.01, -0.19, 23.31], [-3.78, 2.4, 23.79], [-7.29, -1.57, 24.21], [-5.38, -3.89, 24.76], [-4.9, 3.95, 25.08], [-2.99, 1.67, 25.68], [-6.44, -2.36, 25.98], [-4.2, 0.13, 26.27], [-7.82, -1.15, 27.12], [-5.83, -3.88, 27.35], [-2.32, -1.47, 6.79], [-5.13, 1.07, 7.13], [-3.56, -0.18, 7.68], [-6.3, 2.48, 7.96], [-4.77, -1.52, 8.45], [-7.87, 1.36, 8.85], [-2.38, -1.19, 9.36], [-5.55, 1.72, 9.89], [-3.86, -2.34, 10.27], [-6.73, 0.26, 10.65], [-5.06, -0.89, 11.01], [-8.32, 1.36, 11.61], [-2.74, -1.33, 11.92], [-6.02, 0.89, 12.61], [-4.29, -0.19, 12.88], [-7.19, 2.41, 13.31], [-5.46, 3.48, 13.59], [-8.75, 1.3, 14.29], [-3.15, -1.25, 14.5], [-6.43, 1.76, 15.21], [-4.72, -2.37, 15.49], [-7.61, 0.24, 15.91], [-5.87, 4.34, 16.19], [-4.09, -3.83, 16.9], [-3.58, -1.33, 17.12], [-6.88, 0.88, 17.83], [-5.14, 4.99, 18.1], [-2.95, -2.79, 18.53], [-6.32, 3.47, 18.81], [-4.51, -3.91, 19.51], [-4.01, -1.26, 19.73], [-7.29, 1.75, 20.43], [-5.57, 2.82, 20.71], [-8.47, 0.23, 21.14], [-1.63, -0.86, 21.41], [-4.95, -3.85, 22.13], [-4.43, -1.34, 22.34], [-7.71, 0.92, 22.99], [-0.92, -0.22, 23.37], [-3.8, -2.83, 23.76], [-2.12, -1.7, 24.1], [-5.3, 1.28, 24.61], [-4.89, -1.27, 24.9], [-8.11, 1.58, 25.61], [-6.47, 2.8, 26.02], [-9.37, 0.24, 26.46], [-2.51, -0.97, 26.85], [-5.66, 1.28, 27.08], [-3.43, -1.1, 46.97], [-6.16, 1.8, 46.17], [-3.31, 1.63, 45.95], [-4.55, 4.19, 45.63], [-1.07, 0.96, 45.21], [-7.43, -0.06, 45.21], [-3.61, -1.55, 45.33], [-4.75, 2.43, 45.31], [-3.92, -3.33, 45.26], [-5.07, -0.72, 44.65], [-2.14, -1.05, 44.42], [-7.38, -2.25, 43.79], [-5.01, 2.12, 43.55], [-5.27, -4.48, 42.9], [-7.54, 0.43, 42.75], [-3.64, -2.19, 42.25], [-5.12, -0.05, 42.1], [-6.38, 3.83, 42.05], [-2.6, 2.58, 42.08], [-8.94, 1.25, 42.01], [-2.81, 0.83, 41.89], [-3.96, 3.5, 41.34], [-6.28, -2.11, 41.19], [-6.41, 1.74, 40.58], [-9.21, 0.95, 40.28], [-4.23, -0.4, 39.66], [-1.43, -0.73, 39.51], [-2.55, 1.91, 39.03], [-4.09, 4.06, 38.81], [-5.36, -2.44, 38.8], [-6.66, 1.45, 38.83], [-2.79, 0.17, 38.79], [-6.9, -0.29, 38.59], [-2.91, -2.84, 38.1], [-5.21, 2.01, 37.96], [-5.38, -4.52, 37.34], [-3.04, -0.12, 37.04], [-8.3, -1.47, 36.42], [-5.5, -1.8, 36.27], [-6.61, 0.84, 35.79], [-3.05, -2.21, 35.58], [-4.3, 1.69, 35.56], [-0.49, 0.39, 35.59], [-6.86, -0.9, 35.55], [-5.84, 3.83, 35.35], [-1.85, 1.28, 34.86], [-9.28, 0.94, 34.72], [-4.31, -0.4, 34.1], [-7.11, -1.19, 33.8], [-7.1, 2.43, 33.28], [-4.29, 2.24, 32.81], [-0.47, -0.41, 32.56], [-6.95, -3.32, 32.32], [-8.43, 0.53, 32.33], [-4.47, -0.73, 32.36], [-5.79, 3.04, 32.26], [-4.63, -2.5, 32.36], [-5.96, -0.01, 31.64], [-2.98, -0.13, 31.61], [-8.95, -1.14, 30.32], [-6.3, 2.66, 30.58], [-5.48, -3.96, 30.17], [-8.56, 1.34, 28.33], [-4.16, -1.51, 29.78], [-6.15, 0.43, 29.19], [-1.92, -0.47, 29.21], [-3.48, 3.23, 28.79], [-4.89, -2.86, 28.89], [-3.75, 1.47, 28.88], [-5.03, 3.85, 27.84], [-6.81, -2.05, 29.26], [-5.17, -1.45, 27.42]], "relaxed_positions_A": [[-7.44, -1.47, 6.79], [-5.14, -4.12, 7.13], [-8.68, -0.18, 7.68], [-6.31, -2.71, 7.96], [-4.76, 3.68, 8.45], [-2.76, 1.36, 8.85], [-7.5, -1.19, 9.36], [-5.56, -3.47, 9.89], [-3.85, 2.86, 10.27], [-1.61, 0.26, 10.65], [-5.05, 4.31, 11.01], [-3.2, 1.36, 11.61], [-7.86, -1.33, 11.92], [-0.9, 0.89, 12.61], [-9.41, -0.19, 12.88], [-7.2, -2.78, 13.31], [-5.47, -1.71, 13.59], [-3.63, 1.3, 14.29], [-8.27, -1.25, 14.5], [-6.44, -3.44, 15.21], [-4.7, 2.83, 15.49], [-2.49, 0.24, 15.91], [-5.88, -0.85, 16.19], [-4.07, 1.37, 16.9], [-8.69, -1.33, 17.12], [-1.76, 0.88, 17.83], [-5.15, -0.21, 18.1], [-2.93, 2.4, 18.53], [-6.34, -1.72, 18.81], [-4.5, 1.28, 19.51], [-4.0, 3.93, 19.73], [-2.18, 1.75, 20.43], [-5.58, -2.38, 20.71], [-3.36, 0.23, 21.14], [-6.75, -0.86, 21.41], [-4.91, 1.36, 22.09], [-4.43, 3.86, 22.39], [-2.59, 0.93, 23.05], [-6.0, -0.19, 23.31], [-3.78, 2.4, 23.79], [-7.28, -1.56, 24.21], [-5.38, -3.89, 24.77], [-4.9, 3.95, 25.08], [-2.99, 1.68, 25.69], [-6.44, -2.35, 25.98], [-4.2, 0.14, 26.27], [-7.83, -1.14, 27.12], [-5.83, -3.87, 27.36], [-2.32, -1.47, 6.79], [-5.13, 1.07, 7.13], [-3.56, -0.18, 7.68], [-6.3, 2.48, 7.96], [-4.77, -1.52, 8.45], [-7.87, 1.36, 8.85], [-2.38, -1.19, 9.36], [-5.55, 1.72, 9.89], [-3.86, -2.34, 10.27], [-6.73, 0.26, 10.65], [-5.06, -0.89, 11.01], [-8.32, 1.36, 11.61], [-2.74, -1.33, 11.92], [-6.02, 0.89, 12.61], [-4.29, -0.19, 12.88], [-7.19, 2.41, 13.31], [-5.46, 3.48, 13.59], [-8.75, 1.3, 14.29], [-3.15, -1.25, 14.5], [-6.43, 1.76, 15.21], [-4.72, -2.37, 15.49], [-7.61, 0.24, 15.91], [-5.87, 4.34, 16.19], [-4.09, -3.83, 16.9], [-3.58, -1.33, 17.12], [-6.88, 0.88, 17.83], [-5.14, 4.99, 18.1], [-2.95, -2.79, 18.53], [-6.32, 3.47, 18.81], [-4.51, -3.91, 19.51], [-4.01, -1.26, 19.73], [-7.29, 1.75, 20.43], [-5.57, 2.82, 20.71], [-8.47, 0.23, 21.14], [-1.63, -0.86, 21.41], [-4.95, -3.84, 22.14], [-4.43, -1.35, 22.34], [-7.71, 0.92, 23.0], [-0.91, -0.22, 23.37], [-3.8, -2.83, 23.75], [-2.12, -1.7, 24.1], [-5.3, 1.29, 24.62], [-4.88, -1.26, 24.89], [-8.11, 1.58, 25.61], [-6.47, 2.79, 26.01], [-9.38, 0.24, 26.45], [-2.51, -0.98, 26.84], [-5.67, 1.29, 27.08], [-3.43, -1.11, 46.95], [-6.16, 1.79, 46.15], [-3.31, 1.62, 45.93], [-4.55, 4.18, 45.61], [-1.07, 0.94, 45.19], [-7.43, -0.07, 45.19], [-3.61, -1.56, 45.3], [-4.75, 2.42, 45.29], [-3.92, -3.34, 45.23], [-5.07, -0.74, 44.63], [-2.14, -1.07, 44.4], [-7.38, -2.26, 43.77], [-5.01, 2.11, 43.53], [-5.27, -4.49, 42.88], [-7.54, 0.42, 42.73], [-3.64, -2.2, 42.23], [-5.12, -0.06, 42.08], [-6.38, 3.82, 42.03], [-2.6, 2.57, 42.06], [-8.94, 1.24, 41.99], [-2.81, 0.82, 41.87], [-3.96, 3.49, 41.32], [-6.28, -2.12, 41.17], [-6.41, 1.73, 40.56], [-9.21, 0.94, 40.25], [-4.23, -0.41, 39.64], [-1.43, -0.75, 39.49], [-2.55, 1.9, 39.01], [-4.09, 4.04, 38.79], [-5.36, -2.45, 38.78], [-6.66, 1.44, 38.8], [-2.79, 0.16, 38.77], [-6.9, -0.3, 38.56], [-2.91, -2.85, 38.08], [-5.21, 2.0, 37.93], [-5.38, -4.53, 37.32], [-3.04, -0.13, 37.02], [-8.3, -1.48, 36.4], [-5.5, -1.81, 36.25], [-6.61, 0.83, 35.77], [-3.05, -2.22, 35.55], [-4.3, 1.68, 35.54], [-0.49, 0.38, 35.57], [-6.86, -0.91, 35.53], [-5.84, 3.82, 35.33], [-1.85, 1.27, 34.84], [-9.28, 0.93, 34.7], [-4.31, -0.41, 34.08], [-7.11, -1.2, 33.78], [-7.09, 2.44, 33.27], [-4.29, 2.22, 32.79], [-0.46, -0.42, 32.55], [-6.95, -3.32, 32.3], [-8.43, 0.53, 32.3], [-4.47, -0.74, 32.34], [-5.79, 3.04, 32.24], [-4.62, -2.51, 32.35], [-5.95, -0.01, 31.63], [-2.96, -0.15, 31.6], [-8.96, -1.18, 30.33], [-6.31, 2.65, 30.56], [-5.49, -3.96, 30.18], [-8.55, 1.36, 28.35], [-4.19, -1.49, 29.8], [-6.16, 0.42, 29.19], [-1.92, -0.48, 29.21], [-3.49, 3.21, 28.78], [-4.9, -2.85, 28.89], [-3.75, 1.45, 28.86], [-5.03, 3.85, 27.85], [-6.82, -2.06, 29.24], [-5.16, -1.45, 27.41]], "largest_force_eV_per_A": 0.072}, "notes_on_the_results": {"warnings": ["HfZrO₄'s bare levels, and so the dipole, are those of its partly filled plane, and may be far from a real surface's. So may the line-up, where the crystals hardly bond.", "SrWO₄'s bare levels, and so the dipole, are those of its partly filled plane, and may be far from a real surface's. So may the line-up, where the crystals hardly bond.", "The joined cell has rearranged, moving an atom of O in SrWO₄ by 1.9 Å, and another search could end elsewhere."]}, "run_times": ["structure search with the learned potential PET-MAD and D3 (168 atoms): 360 s on 16 vCPUs (Intel Xeon).", "r²SCAN+rVV10 potentials and edges of a bulk crystal in our DFT code, 2 runs (12 atoms): 6 s each on 16 vCPUs (AMD EPYC).", "HSE06 band edges of a bulk crystal in our DFT code, 2 runs (12 atoms): 9 to 15 s each on 16 vCPUs (AMD EPYC, Intel Xeon).", "r²SCAN+rVV10 relaxation of a slab in our DFT code, 5 runs (72 to 168 atoms): 46 to 637 s each on 16 vCPUs (AMD EPYC, Intel Xeon).", "r²SCAN+rVV10 single point of a slab in our DFT code, 5 runs (72 to 168 atoms): 52 to 371 s each on 16 vCPUs (AMD EPYC, Intel Xeon)."]}